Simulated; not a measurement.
{"formula": "CaY2F8", "space_group": "C2/m", "property": "lattice thermal conductivity", "of": {"temperature_K": 300}, "method": {"name": "harmonic phonons by finite displacements in r²SCAN", "program": "Our DFT code for the forces and phonopy 4.13 for the interpolation, with our own scripts for the force constants and sums", "known_error": "In our tests of r²SCAN, 11 of 136 crystals with a measured structure had an imaginary mode, and in 7 crystals whose lowest mode was at 20i to 73i cm⁻¹, VASP's lay within 9 cm⁻¹ of it."}, "notes": ["The remaining notes are on the crystal's structure and ground state.", "The gap of a halide in r²SCAN is typically 25 to 35% too narrow, by our tests."], "caution": "Some of these results are doubtful; see the notes after them.", "values": {"conductivity_W_per_m_K": null}, "structure": {"cell": {"a": 6.805, "b": 10.029, "c": 4.189, "beta": 103.78}, "sites": [["Ca", "2a", 0, 0, 0], ["Y", "4h", 0, 0.3195, 0.5], ["F", "4g", 0, 0.2354, 0], ["F", "4i", 0.3676, 0, 0.1954], ["F", "8j", 0.1918, 0.1327, 0.5813]], "relaxed_in": "r²SCAN", "starting_structure": "a guess, made by putting other elements into another crystal's structure, and relaxing or resizing it with learned potentials"}, "ground_state": {"method": "r²SCAN", "program": "our DFT code", "energy_above_hull_meV_per_atom": 64, "magnetic_order": "none"}, "notes_on_the_results": {"notes": ["No conductivity was calculated, since the Boltzmann equation needs every phonon to be real.", "There are imaginary modes at 9 of the 9 wavevectors that were calculated. The lowest calculated mode is 117i cm⁻¹ at Γ. It has 84% of its kinetic energy on Ca and 14% on F, and moves the atoms mostly along c. Ca moves furthest. So the crystal would distort at 0 K, unless zero-point motion prevents it. Heat can make such a structure stable, which harmonic phonons can't show."]}, "run_times": {"this_property": ["Our DFT code, r²SCAN single point, 23 runs (11 atoms, 128 k-points): 12 to 35 s each on 4 vCPUs (Intel Xeon), summing to 8.7 min.", "Our DFT code, r²SCAN single point, 102 runs: from 6 s (22 atoms, 64 k-points) to 54 s (44 atoms, 32 k-points) on 16 vCPUs, summing to 36 min.", "Our DFT code, r²SCAN DFPT permittivity and Born charges with their ground state (11 atoms, 80 k-points, further k-points of its own for the field's response): 10 s on 16 vCPUs (Intel Xeon).", "phonopy, phonon spectrum and thermal properties from given force constants (11 atoms): 11 s on 4 vCPUs (Intel Xeon).", "phonopy, phonon density of states from given force constants (11 atoms): 5 s on 4 vCPUs (Intel Xeon).", "Together these used 10 vCPU-hours."]}}